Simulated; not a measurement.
{"material": "Pnma SrV₂O₆(100) on P-3m1 HfS₂(0001)", "family": "junctions of semiconductors and insulators", "design": {"substrate": "HfS2", "film": "SrV2O6", "fit": 1}, "method": "One abrupt interface between two stoichiometric slabs in vacuum, at 0 K, with the film strained to the substrate. Indices are on the axes of each space group's standard setting. Each crystal was relaxed beforehand in r²SCAN+rVV10 in VASP. The learned potential PET-MAD ranked its faces and endings, and with D3 chose the arrangement, and but for magnetic metals and some other magnets set the film's thinning and inner displacements and each slab's far face, which DFT holds as they are. r²SCAN+rVV10 in our DFT code (PAW, 480 eV, dipole correction) relaxed up to 6 Å on each side of the interface, and the same atoms of each slab alone, for up to three pairs of endings. The values are those of the pair with the highest work of separation less the cost of its two cuts, which is the potential's less what the bare slabs gain in DFT. Band edges are those of the unstrained bulk crystals in HSE06, plus any spin–orbit shift from r²SCAN in VASP, lined up by the atoms' potentials in each slab's middle, and followed to the interface along any field there.", "check_against_measurements": {"summary": "The valence offsets were compared with published measurements on 103 pairs, whatever face was measured, and the conduction offsets on 40, many of them derived from measured gaps. They were 0.91 and 0.93 eV off (root mean square). Half of the valence offsets were within 0.38 eV, but 19 missed by over 1 eV, and the worst by 3.9 eV. Sorted afterwards, those with a face that is said to be made neutral by a partly filled plane, or with a warning of a field, did no better than predicting no change, and those with a gap of over 6 eV were about 1.2 eV off. The work and the dipole are unchecked. About a fifth of the library was added after this comparison: most of its magnets, ordered alloys and semimetals, every crystal of over 24 atoms, and those with Pr, Nd or a noble gas.", "properties": {"valence offset": {"bar": "missed, with a mean error in a change of 0.92 eV, against a bar of 0.35 and 1.76 for predicting no change", "least_change_taken_as_resolved": "0.95 eV"}, "conduction offset": {"bar": "missed, with a mean error in a change of 0.70 eV, against a bar of 0.35 and 1.42 for predicting no change", "least_change_taken_as_resolved": "0.95 eV"}}}, "warnings": ["Only those faces of SrV₂O₆ that have small cells were tried, so it may have one of lower energy.", "Nothing tests how far the two crystals would react in time, or whether this interface could be grown. Other faces, endings or oxygen contents can give very different values."], "caution": "Some of these results are doubtful; see the notes after them.", "substrate": {"formula": "HfS2", "space_group": "P-3m1", "lattice_lengths_A": [3.63, 3.63, 5.885], "face": "(0001)", "cells_in_the_ending": 1, "outer_planes_before_relaxing": "S, Hf at 1.4 Å, S at 2.9 Å", "on_the_relaxed_bare_face": "each element's outermost atom lies at a depth of 0.0 Å for S and 1.4 Å for Hf", "hse06_gap_eV": 1.85, "r2scan_rvv10_gap_without_spin_orbit_coupling_eV": 1.33, "spin_orbit_coupling_included": true, "bare_ionisation_energy_eV": 6.81, "bare_electron_affinity_eV": 4.96}, "film": {"formula": "SrV2O6", "space_group": "Pnma", "lattice_lengths_A": [9.663, 3.646, 12.536], "face": "(100)", "cells_in_the_ending": 1, "outer_planes_before_relaxing": "O, VO at 1.8 Å, O at 2.0 Å, SrO at 2.8 Å (the cut goes through a plane of V₂O₃, and leaves it partly filled, with VO)", "on_the_relaxed_bare_face": "each element's outermost atom lies at a depth of 0.0 Å for O, 1.6 Å for V and 3.0 Å for Sr", "note": "The lattice lengths are the unstrained crystal's, and the bare levels the strained film's.", "hse06_gap_eV": 4.21, "r2scan_rvv10_gap_without_spin_orbit_coupling_eV": 2.97, "spin_orbit_coupling_included": true, "bare_ionisation_energy_eV": 10.0, "bare_electron_affinity_eV": 5.8}, "fit": "1 cell of SrV₂O₆(100) on 4 of HfS₂(0001), with [010] along [11-20], in 45.6 Å² and 120 atoms; the film is strained by +0.3% and −0.4% in the plane and +0.4% along its normal", "values": {"valence_offset_eV": -3.38, "conduction_offset_eV": -1.02, "work_of_separation_J_per_m2": 0.06, "shortest_distance_across_A": 2.25, "interface_dipole_eV": -0.18, "alignment": "staggered (type II), with the lower conduction edge in SrV₂O₆ and the higher valence edge in HfS₂"}, "standard_errors": {"valence_offset_eV": 0.2, "conduction_offset_eV": 0.2, "interface_dipole_eV": 0.2}, "definitions": {"valence_offset_eV": "The film's valence edge less the substrate's.", "conduction_offset_eV": "The film's conduction edge less the substrate's.", "work_of_separation_J_per_m2": "The energy to part the interface into two relaxed slabs, with the film still strained.", "shortest_distance_across_A": "The shortest distance between an atom of the substrate and one of the film.", "interface_dipole_eV": "How far joining raises the film's levels against the substrate's, from where a common vacuum level puts them.", "standard_errors": "Rough allowances for tied endings, a field in a slab, charge in r²SCAN's bands or a semimetal's gap on the k-mesh. They aren't statistical, and leave out the method's own error."}, "search": ["the learned potential PET-MAD, with D3's dispersion, relaxed 32 placings, and has a work of separation of 0.23 J/m² for this one", "HfS₂ ends, before relaxing and in one cell of its face, in S, Hf at 1.4 Å, S at 2.9 Å", "SrV₂O₆ ends, before relaxing and in one cell of its face, in O, VO at 1.8 Å, O at 2.0 Å, SrO at 2.8 Å (the cut goes through a plane of V₂O₃, and leaves it partly filled, with VO)"], "other_endings": [], "bonding": "shortest distance across 2.25 Å (O–Hf, the film's atom first); contacts within 1.17 times their covalent radii and 0.7 Å of both atoms' shortest: O–Hf 2.2 per nm² at 2.25 Å", "structure": {"cell_A": [[3.63, 0.0, 0.0], [0.0, 12.574, 0.0], [0.0, 0.0, 60.48]], "symbols": "S Hf S S Hf S S Hf S S Hf S S Hf S S Hf S S Hf S S Hf S S Hf S S Hf S S Hf S S Hf S S Hf S S Hf S S Hf S S Hf S O V O O O Sr O O V V O O O Sr O O O V V O O O Sr O O O V V O O O Sr O O O V V O O O Sr O O O V V O O O Sr O O O V V O O O Sr O O O V V O O Sr O O O V O", "substrate_atoms": 48, "positions_from_the_learned_potential_A": [[1.81, 1.04, 7.87], [3.62, 12.56, 9.3], [3.63, 2.09, 10.74], [1.81, 1.05, 13.75], [0.0, 0.0, 15.18], [-0.0, 2.1, 16.62], [1.81, 1.05, 19.63], [0.0, 0.0, 21.07], [-0.0, 2.1, 22.5], [1.82, 1.2, 25.34], [0.0, 0.14, 26.77], [0.01, 2.13, 28.27], [3.63, 4.18, 7.87], [1.81, 3.13, 9.3], [1.81, 5.23, 10.74], [3.63, 4.19, 13.75], [1.81, 3.14, 15.18], [1.81, 5.24, 16.62], [3.63, 4.19, 19.63], [1.81, 3.14, 21.07], [1.81, 5.24, 22.5], [0.01, 4.54, 25.71], [1.82, 3.25, 26.84], [1.82, 4.96, 28.66], [1.81, 7.33, 7.87], [3.62, 6.27, 9.3], [3.63, 8.38, 10.74], [1.81, 7.33, 13.75], [3.63, 6.29, 15.18], [-0.0, 8.38, 16.62], [1.81, 7.33, 19.63], [3.63, 6.29, 21.07], [-0.0, 8.38, 22.5], [1.82, 7.26, 26.07], [0.01, 6.45, 27.73], [0.01, 8.9, 28.48], [3.63, 10.47, 7.87], [1.81, 9.42, 9.3], [1.81, 11.52, 10.74], [3.63, 10.48, 13.75], [1.81, 9.43, 15.18], [1.81, 11.53, 16.62], [3.63, 10.48, 19.63], [1.81, 9.43, 21.07], [1.81, 11.53, 22.5], [0.01, 10.55, 25.39], [1.82, 9.59, 26.89], [1.82, 11.75, 28.25], [1.82, 3.41, 52.61], [1.82, 3.19, 51.06], [1.82, 1.53, 50.73], [0.0, 3.66, 50.63], [1.82, 10.99, 49.96], [0.0, 0.24, 49.64], [1.82, 4.24, 49.17], [1.82, 8.5, 48.94], [0.0, 3.85, 48.71], [1.82, 10.08, 48.57], [0.01, 2.36, 48.13], [0.0, 10.4, 48.05], [1.82, 0.1, 47.8], [1.82, 6.56, 47.35], [0.01, 4.94, 47.37], [1.82, 10.11, 46.49], [0.01, 8.04, 46.41], [1.82, 0.35, 46.18], [0.0, 9.67, 46.13], [1.82, 1.97, 45.86], [0.0, 12.45, 45.84], [1.82, 5.31, 45.18], [0.01, 3.5, 44.9], [0.01, 9.91, 44.48], [1.82, 12.12, 44.3], [1.82, 7.67, 44.1], [0.0, 12.42, 43.81], [1.82, 6.13, 43.7], [0.01, 1.39, 43.41], [0.01, 5.83, 43.21], [1.82, 3.64, 43.03], [1.82, 9.79, 42.62], [0.01, 11.6, 42.33], [1.82, 6.13, 41.64], [0.0, 8.2, 41.64], [1.82, 3.43, 41.37], [0.01, 6.6, 41.29], [1.82, 1.83, 41.03], [0.01, 3.9, 41.02], [1.82, 11.0, 40.33], [0.01, 0.23, 40.05], [0.01, 6.39, 39.63], [1.82, 4.2, 39.45], [1.82, 8.64, 39.24], [0.01, 3.89, 38.97], [1.82, 10.18, 38.85], [0.01, 2.35, 38.57], [0.0, 10.48, 38.37], [1.82, 0.1, 38.18], [1.82, 6.52, 37.77], [0.01, 4.71, 37.48], [1.82, 10.17, 36.8], [0.01, 8.06, 36.81], [1.82, 0.3, 36.53], [0.01, 9.68, 36.49], [1.82, 1.93, 36.25], [0.0, 12.45, 36.15], [1.82, 5.01, 35.12], [0.0, 3.36, 35.4], [0.0, 9.9, 34.85], [1.82, 12.18, 34.58], [1.82, 7.63, 34.5], [0.0, 12.52, 34.07], [1.82, 6.15, 33.86], [0.01, 1.53, 33.7], [0.0, 5.86, 33.33], [1.82, 9.86, 33.1], [0.0, 11.59, 32.69], [1.82, 6.41, 31.91], [0.0, 8.5, 31.87], [0.0, 6.88, 31.57], [0.0, 6.64, 29.95]], "relaxed_positions_A": [[1.81, 1.04, 7.87], [3.62, 12.56, 9.3], [3.63, 2.09, 10.74], [1.81, 1.05, 13.75], [0.0, 0.0, 15.18], [0.0, 2.1, 16.62], [1.81, 1.05, 19.63], [0.0, 0.0, 21.07], [0.0, 2.1, 22.5], [1.82, 1.19, 25.38], [0.0, 0.13, 26.81], [0.0, 2.11, 28.3], [3.63, 4.18, 7.87], [1.81, 3.13, 9.3], [1.81, 5.23, 10.74], [3.63, 4.19, 13.75], [1.81, 3.14, 15.18], [1.81, 5.24, 16.62], [3.63, 4.19, 19.63], [1.81, 3.14, 21.07], [1.81, 5.24, 22.5], [0.0, 4.52, 25.73], [1.82, 3.24, 26.87], [1.82, 4.96, 28.69], [1.81, 7.33, 7.87], [3.62, 6.27, 9.3], [3.63, 8.38, 10.74], [1.81, 7.33, 13.75], [3.63, 6.29, 15.18], [0.0, 8.38, 16.62], [1.81, 7.33, 19.63], [3.63, 6.29, 21.07], [0.0, 8.38, 22.5], [1.82, 7.26, 26.07], [0.0, 6.45, 27.73], [0.0, 8.88, 28.52], [3.63, 10.47, 7.87], [1.81, 9.42, 9.3], [1.81, 11.52, 10.74], [3.63, 10.48, 13.75], [1.81, 9.43, 15.18], [1.81, 11.53, 16.62], [3.63, 10.48, 19.63], [1.81, 9.43, 21.07], [1.81, 11.53, 22.5], [0.0, 10.54, 25.43], [1.82, 9.58, 26.92], [1.82, 11.74, 28.29], [1.82, 3.4, 52.58], [1.82, 3.18, 51.02], [1.82, 1.52, 50.69], [0.0, 3.64, 50.6], [1.82, 10.97, 49.93], [0.0, 0.22, 49.6], [1.82, 4.23, 49.13], [1.82, 8.48, 48.9], [0.0, 3.84, 48.67], [1.82, 10.07, 48.54], [0.01, 2.34, 48.09], [0.0, 10.38, 48.01], [1.82, 0.08, 47.77], [1.82, 6.54, 47.31], [0.0, 4.93, 47.34], [1.82, 10.09, 46.46], [0.01, 8.03, 46.37], [1.82, 0.34, 46.14], [0.0, 9.65, 46.09], [1.82, 1.96, 45.82], [0.0, 12.43, 45.81], [1.82, 5.3, 45.14], [0.0, 3.49, 44.86], [0.0, 9.9, 44.44], [1.82, 12.11, 44.26], [1.82, 7.66, 44.06], [0.0, 12.41, 43.78], [1.82, 6.12, 43.66], [0.01, 1.38, 43.37], [0.01, 5.82, 43.18], [1.82, 3.62, 42.99], [1.82, 9.78, 42.58], [0.0, 11.59, 42.3], [1.82, 6.12, 41.61], [0.0, 8.18, 41.6], [1.82, 3.42, 41.33], [0.0, 6.59, 41.26], [1.82, 1.82, 40.99], [0.01, 3.89, 40.99], [1.82, 10.98, 40.3], [0.0, 0.22, 40.01], [0.0, 6.38, 39.59], [1.82, 4.18, 39.41], [1.82, 8.62, 39.2], [0.01, 3.88, 38.93], [1.82, 10.17, 38.81], [0.0, 2.33, 38.54], [0.0, 10.47, 38.33], [1.82, 0.09, 38.15], [1.82, 6.51, 37.73], [0.01, 4.7, 37.45], [1.82, 10.16, 36.77], [0.0, 8.05, 36.76], [1.82, 0.32, 36.5], [0.0, 9.66, 36.44], [1.82, 1.95, 36.22], [0.0, 12.46, 36.13], [1.82, 5.04, 35.2], [0.0, 3.4, 35.33], [0.0, 9.9, 34.8], [1.82, 12.18, 34.56], [1.82, 7.65, 34.49], [0.0, 12.51, 34.05], [1.82, 6.16, 33.9], [0.0, 1.52, 33.69], [0.0, 5.81, 33.4], [1.82, 9.85, 32.97], [0.0, 11.6, 32.65], [1.82, 6.35, 31.95], [0.0, 8.44, 31.92], [0.0, 6.81, 31.59], [0.0, 6.61, 29.98]], "largest_force_eV_per_A": 0.038}, "notes_on_the_results": {"warnings": ["SrV₂O₆'s bare levels, and so the dipole, are those of its partly filled plane, and may be far from a real surface's. So may the line-up, where the crystals hardly bond.", "In r²SCAN's narrower gaps the two crystals' bands overlap, so charge that passes between them may make the offsets too small."]}, "run_times": ["structure search with the learned potential PET-MAD and D3 (120 atoms): 334 s on 16 vCPUs (AMD EPYC).", "r²SCAN+rVV10 potentials and edges of a bulk crystal in our DFT code, 2 runs (3 to 36 atoms): 5 to 26 s each on 16 vCPUs (AMD EPYC, Intel Xeon).", "HSE06 band edges of a bulk crystal in our DFT code (3 atoms): 8 s on 16 vCPUs (AMD EPYC).", "HSE06 band edges of a bulk crystal in our DFT code (36 atoms): 17 s on 60 vCPUs (AMD EPYC).", "r²SCAN+rVV10 relaxation of a slab in our DFT code, 3 runs (48 to 120 atoms): 21 to 384 s each on 16 vCPUs (AMD EPYC).", "r²SCAN+rVV10 single point of a slab in our DFT code, 3 runs (48 to 120 atoms): 21 to 128 s each on 16 vCPUs (AMD EPYC, Intel Xeon)."]}